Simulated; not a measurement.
{"series": "Thermal ALD from MoBr4 and (CH3)2NNH2", "what_changes": "the film or its face", "about": "These values are gathered from the members' own records, and the series may have further members that aren't given here. A pair of members is compared in the methods that have both. The methods disagree on it if two put it in opposite orders, each by more than any stated margin, and it's otherwise too close to tell if one is within that margin. Signs are counted likewise. A percentage is null where the mean size is within the margin. Agreement between methods doesn't show that they're right.", "quantities": [{"quantity": "the lowest temperature at which the precursor by itself goes on depositing its metal, or a carbide, nitride, oxide or phosphide of it, in K", "methods_and_checks": ["Our own mean-field simulations of thermal ALD on one face of the film, every 25 °C from 50 to 650 °C, with rate constants from plane-wave DFT: rev-vdW-DF2's structures and vibrations, and each functional's single points. Doses are 10 Pa of the precursor for 2 s and 100 Pa of each co-reactant for 10 s. optB88-vdW is close kin to rev-vdW-DF2, and RPBE has no dispersion, which can give a molecule a false barrier to landing. The model has only the film's own surface and buries free carbon only where a quantity says so, so it can miss the decomposition that ends a real window. It assumes that by-products never return, so that an uphill cycle can run, that a dose of Si or B limits itself, and that just one layer of a compound film can react in a cycle, and mixes freely. It also assumes that H and a co-reactant's own species don't crowd the precursor's, though in DFT's layers they do. Many windows rest on that, so a note gives rev-vdW-DF2's value with shared crowding where it differs. Each cycle has its own list of steps, whose choice can change a carbon-bearing precursor's growth hundreds of times, and decide whether there is any. A full layer can jam, since a step's products need their whole size in it, which can give a false lack of growth. Growth can be very sensitive to those sizes: making one residue 7% smaller cut one cycle's a hundredfold, and giving fragments that differ only in H their own sizes, in place of one, moved some onsets by over 200 K, in several functionals alike. Growth counts as the film's where it's near its composition, the precursor doesn't go on depositing with its residues, and no one foreign solid stays favoured, with over one atom a nm² of its foreign elements on the face, through all the doses (in unlimited growth, the precursor's) of the last cycle, or of most of the last ones where they swing. One usually is after some dose, so a real film may be impure. Growth doesn't count as self-limited where a longer dose of the precursor, or of a co-reactant with Al or Zn, was found to raise the deposit steeply, to several layers. All four functionals put every checked deposition from a halide, a carbonyl or RuO4 too far uphill, by about half of its enthalpy's mean size, so a lack of growth, or etching, may be false even where they agree. This model missed our pass mark against published processes (70% of each outcome right, and temperatures within 50 K, better than guessing their median and 75% in order). So did an earlier version, whose cases guided its changes. It ran at its own doses, on flat faces, and is fitted to no case, but wasn't built blind to any. Growth counted, self-limited or not, at any temperature that the paper tried, unless one foreign solid stayed favoured. The figures are rev-vdW-DF2's. Its new cases are too few for a pass. Of 6 processes that grew the metal, it grew it in 3, but all of those are just old cases with one more dose. In 6 that grew an oxide or a nitride, it grew no metal, but nothing else either. For 7 precursors, its temperatures of decomposition were a mean 219 K from the published ones (42% of the absolute temperature; +162 K with its sign), or 120 K (23%; +40 K) if their carbon can become graphite, against 85 K for guessing their median. Many of the published ones are only upper bounds, and one is disputed. On the old cases, which are no test of the changes, it grew the metal in 19 of the 24 that did (RPBE in 4, and rev-vdW-DF2 in 2 if every adsorbate crowds every other), and wrongly in 3 of the 11 that didn't. It was off by 78 K (16%; +58 K) in 18 lowest reported temperatures of growth, against 47 K for guessing, and by 267 K (50%; +255 K) in 8 of decomposition, or 126 K (24%; +37 K) with graphite, against 86 K. Temperatures outside 50 to 650 °C count as those ends, and without graphite 9 of the 15 precursors didn't decompose below 650 °C. Most of the processes that grew the metal burn the ligands of Ru, Rh or Ir, and none confirms the model's growth from a chloride, or of a silicide or an aluminide. The model also missed our pass mark on published processes for Co, Cu, Ni, Pt, W and four nitrides, with no silicide or aluminide among them. They were listed beforehand, but the model was then changed after runs on closely related cycles, and a few weren't calculated. In rev-vdW-DF2 it grew the metal in 13 of 15 that did (7 if every adsorbate crowds every other, and 4 in RPBE), though two of those were only a Cu precursor's own decomposition. The count stayed at 13 until more of nitrogen's steps were added, which made it 14, but that came after these results had been seen, so the gain is no test. It grew the metal in just 2 of 12 more that had been set aside as poorer tests. It grew a conducting nitride in 2 of 10 that did, and only from 450 °C. Of 28 that gave an oxide, another nitride or nothing, it wrongly grew the conductor in 11 (4 with that crowding), and nothing in 14. With O₂ or O₃ as the only co-reactant, all 12 processes of Co, Cu, Ni and W really gave oxides, but it gave the metal in 7. It was off by a mean 122 K (23% of the absolute temperature; +89 K with its sign) in 11 lowest reported temperatures of growth, most of all on the nitrides, against 79 K for guessing their median. In 11 temperatures of decomposition, many only bounds and none on Cu or Ni, it was off by 264 K (51%; +264 K), or 135 K (26%; +84 K) with graphite, against 66 K. Those figures count as 650 °C the 2 that didn't grow below that, and the 7 that didn't decompose (1 with graphite)."], "members": [{"member": "Mo(110)", "note": "None up to 923 K in RPBE.", "rev-vdW-DF2": 723.0, "r²SCAN+rVV10": 823.0, "optB88-vdW": 748.0}, {"member": "β-Mo₂N(001)", "note": "None up to 923 K in RPBE. On a nitride the model has only some of the states through which a real cycle may run, and the metal has to lose its halogens and organic ligands before it joins the film. That can decide the outcome, so a lack of growth may be false. Any metal from the precursor by itself grows at this compound face's rates, though it would soon cover the face, so such growth may be false.", "rev-vdW-DF2": 623.0, "r²SCAN+rVV10": 748.0, "optB88-vdW": 648.0}], "agreement": {"margin": 25.0, "all methods": {"on_each_member's_sign": {"agree": 2, "disagree": 0}, "on_each_pair's_order": {"agree": 1, "disagree": 0}}, "r²SCAN+rVV10 against rev-vdW-DF2": {"on_each_member's_sign": {"agree": 2, "disagree": 0}, "on_each_pair's_order": {"agree": 1, "disagree": 0}, "mean_difference": 112.0, "mean_absolute_difference_as_percent_of_the_mean_size": 16.7, "mean_absolute_difference_in_changes_between_members_as_percent_of_their_mean_size": 25.0}, "optB88-vdW against rev-vdW-DF2": {"on_each_member's_sign": {"agree": 2, "disagree": 0}, "on_each_pair's_order": {"agree": 1, "disagree": 0}, "mean_difference": 25.0, "mean_absolute_difference_as_percent_of_the_mean_size": 3.7, "mean_absolute_difference_in_changes_between_members_as_percent_of_their_mean_size": 0.0}}}, {"quantity": "the width of the film's window of self-limited growth up to 400 °C, in K (25 for each temperature in it)", "methods_and_checks": ["Our own mean-field simulations of thermal ALD on one face of the film, every 25 °C from 50 to 650 °C, with rate constants from plane-wave DFT: rev-vdW-DF2's structures and vibrations, and each functional's single points. Doses are 10 Pa of the precursor for 2 s and 100 Pa of each co-reactant for 10 s. optB88-vdW is close kin to rev-vdW-DF2, and RPBE has no dispersion, which can give a molecule a false barrier to landing. The model has only the film's own surface and buries free carbon only where a quantity says so, so it can miss the decomposition that ends a real window. It assumes that by-products never return, so that an uphill cycle can run, that a dose of Si or B limits itself, and that just one layer of a compound film can react in a cycle, and mixes freely. It also assumes that H and a co-reactant's own species don't crowd the precursor's, though in DFT's layers they do. Many windows rest on that, so a note gives rev-vdW-DF2's value with shared crowding where it differs. Each cycle has its own list of steps, whose choice can change a carbon-bearing precursor's growth hundreds of times, and decide whether there is any. A full layer can jam, since a step's products need their whole size in it, which can give a false lack of growth. Growth can be very sensitive to those sizes: making one residue 7% smaller cut one cycle's a hundredfold, and giving fragments that differ only in H their own sizes, in place of one, moved some onsets by over 200 K, in several functionals alike. Growth counts as the film's where it's near its composition, the precursor doesn't go on depositing with its residues, and no one foreign solid stays favoured, with over one atom a nm² of its foreign elements on the face, through all the doses (in unlimited growth, the precursor's) of the last cycle, or of most of the last ones where they swing. One usually is after some dose, so a real film may be impure. Growth doesn't count as self-limited where a longer dose of the precursor, or of a co-reactant with Al or Zn, was found to raise the deposit steeply, to several layers. All four functionals put every checked deposition from a halide, a carbonyl or RuO4 too far uphill, by about half of its enthalpy's mean size, so a lack of growth, or etching, may be false even where they agree. This model missed our pass mark against published processes (70% of each outcome right, and temperatures within 50 K, better than guessing their median and 75% in order). So did an earlier version, whose cases guided its changes. It ran at its own doses, on flat faces, and is fitted to no case, but wasn't built blind to any. Growth counted, self-limited or not, at any temperature that the paper tried, unless one foreign solid stayed favoured. The figures are rev-vdW-DF2's. Its new cases are too few for a pass. Of 6 processes that grew the metal, it grew it in 3, but all of those are just old cases with one more dose. In 6 that grew an oxide or a nitride, it grew no metal, but nothing else either. For 7 precursors, its temperatures of decomposition were a mean 219 K from the published ones (42% of the absolute temperature; +162 K with its sign), or 120 K (23%; +40 K) if their carbon can become graphite, against 85 K for guessing their median. Many of the published ones are only upper bounds, and one is disputed. On the old cases, which are no test of the changes, it grew the metal in 19 of the 24 that did (RPBE in 4, and rev-vdW-DF2 in 2 if every adsorbate crowds every other), and wrongly in 3 of the 11 that didn't. It was off by 78 K (16%; +58 K) in 18 lowest reported temperatures of growth, against 47 K for guessing, and by 267 K (50%; +255 K) in 8 of decomposition, or 126 K (24%; +37 K) with graphite, against 86 K. Temperatures outside 50 to 650 °C count as those ends, and without graphite 9 of the 15 precursors didn't decompose below 650 °C. Most of the processes that grew the metal burn the ligands of Ru, Rh or Ir, and none confirms the model's growth from a chloride, or of a silicide or an aluminide. The model also missed our pass mark on published processes for Co, Cu, Ni, Pt, W and four nitrides, with no silicide or aluminide among them. They were listed beforehand, but the model was then changed after runs on closely related cycles, and a few weren't calculated. In rev-vdW-DF2 it grew the metal in 13 of 15 that did (7 if every adsorbate crowds every other, and 4 in RPBE), though two of those were only a Cu precursor's own decomposition. The count stayed at 13 until more of nitrogen's steps were added, which made it 14, but that came after these results had been seen, so the gain is no test. It grew the metal in just 2 of 12 more that had been set aside as poorer tests. It grew a conducting nitride in 2 of 10 that did, and only from 450 °C. Of 28 that gave an oxide, another nitride or nothing, it wrongly grew the conductor in 11 (4 with that crowding), and nothing in 14. With O₂ or O₃ as the only co-reactant, all 12 processes of Co, Cu, Ni and W really gave oxides, but it gave the metal in 7. It was off by a mean 122 K (23% of the absolute temperature; +89 K with its sign) in 11 lowest reported temperatures of growth, most of all on the nitrides, against 79 K for guessing their median. In 11 temperatures of decomposition, many only bounds and none on Cu or Ni, it was off by 264 K (51%; +264 K), or 135 K (26%; +84 K) with graphite, against 66 K. Those figures count as 650 °C the 2 that didn't grow below that, and the 7 that didn't decompose (1 with graphite)."], "members": [{"member": "Mo(110)", "note": "Up to 400 °C the film is etched as MoBr3 in only some functionals (375 to 400 °C in RPBE), so that may be their error. At 375 °C that gas's vapour pressure is about 1e-4 Pa in rev-vdW-DF2, 1e-6 Pa in r²SCAN+rVV10, 1e-5 Pa in optB88-vdW and 1e7 Pa in RPBE.", "rev-vdW-DF2": 0.0, "r²SCAN+rVV10": 0.0, "optB88-vdW": 0.0, "RPBE": 0.0}, {"member": "β-Mo₂N(001)", "note": "On a nitride the model has only some of the states through which a real cycle may run, and the metal has to lose its halogens and organic ligands before it joins the film. That can decide the outcome, so a lack of growth may be false. In rev-vdW-DF2 a deposit of another composition grows at 475 to 575 °C, which doesn't count as the film. At 475 °C the solids gain 1.0 N for each Mo. Any metal from the precursor by itself grows at this compound face's rates, though it would soon cover the face, so such growth may be false. Near or below the simulated amounts of C*, DFT's layers rebuild the face or react, so their saturation is unsure, and a real face may go on reacting.", "rev-vdW-DF2": 0.0, "r²SCAN+rVV10": 0.0, "optB88-vdW": 0.0, "RPBE": 0.0}], "agreement": {"margin": 25.0, "all methods but RPBE": {"on_each_member's_sign": {"agree": 0, "disagree": 0, "too_close_to_tell": 2}, "on_each_pair's_order": {"agree": 0, "disagree": 0, "too_close_to_tell": 1}}, "all methods": {"on_each_member's_sign": {"agree": 0, "disagree": 0, "too_close_to_tell": 2}, "on_each_pair's_order": {"agree": 0, "disagree": 0, "too_close_to_tell": 1}}, "r²SCAN+rVV10 against rev-vdW-DF2": {"on_each_member's_sign": {"agree": 0, "disagree": 0, "too_close_to_tell": 2}, "on_each_pair's_order": {"agree": 0, "disagree": 0, "too_close_to_tell": 1}, "mean_difference": 0.0, "mean_absolute_difference_as_percent_of_the_mean_size": null, "mean_absolute_difference_in_changes_between_members_as_percent_of_their_mean_size": null}, "optB88-vdW against rev-vdW-DF2": {"on_each_member's_sign": {"agree": 0, "disagree": 0, "too_close_to_tell": 2}, "on_each_pair's_order": {"agree": 0, "disagree": 0, "too_close_to_tell": 1}, "mean_difference": 0.0, "mean_absolute_difference_as_percent_of_the_mean_size": null, "mean_absolute_difference_in_changes_between_members_as_percent_of_their_mean_size": null}, "RPBE against rev-vdW-DF2": {"on_each_member's_sign": {"agree": 0, "disagree": 0, "too_close_to_tell": 2}, "on_each_pair's_order": {"agree": 0, "disagree": 0, "too_close_to_tell": 1}, "mean_difference": 0.0, "mean_absolute_difference_as_percent_of_the_mean_size": null, "mean_absolute_difference_in_changes_between_members_as_percent_of_their_mean_size": null}}}]}